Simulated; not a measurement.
{"film": "amorphous Sn–Zn oxide (Sn:Zn = 2:1)", "defect": "an oxygen vacancy", "series": "Oxygen vacancies in amorphous Sn–Zn oxide (Sn:Zn = 2:1), from site to site", "method": "Plane-wave PAW DFT in our DFT code, at the one k-point (¼, ¼, ¼) and at the film's own fixed lattice. r²SCAN found the structures, with the middle of a smooth cutoff at 330 eV in the searches and then at 540 eV. HSE06, DD-PBE0 and HISS are single points at those structures, at 510 eV. DD-PBE0 has 1/ε∞ = 0.261 of exact exchange, by the film's calculated ε∞, and HISS is a double range-separated hybrid. An even number of electrons was relaxed without spin, and then tested for a lower magnetic state in r²SCAN, but in the hybrids only at saddles with a narrow gap. \"HSE06, relaxed\" is no single point, but has each structure converged again in HSE06. At each charge DFT relaxed starting structures about the site, and for a full shell that stayed there a learned potential proposed more. The lowest form at the site was taken, which needn't be the lowest in the cell. Where hops were searched, it then settled, step by step, into any lower minimum that it reaches with its electrons kept, either over less than 0.2 eV or, if that minimum is no hop away, by a way no higher than its lowest hop. Values are for the settled form unless they say otherwise. A vacancy lies at that O site of the perfect film which is left over when all O are matched to those by the least movement, so it can move while trapped electrons stay on some of the same metals. An ionised one often settles at another site, and its main level then includes that move. Annealing, which wasn't done, would let an ionised one find lower sites and the glass close up further about it, and so raise its levels. Where no other start held two electrons, some moved metals or an O by 1 to 3 Å to make room for them, and how fast such a form arises is unknown. A hop moves an O or H by over 1.5 Å to another site, or changes what an H is bonded to. It keeps any trapped electrons at every minimum and saddle on its way, and in r²SCAN has a barrier back of at least 0.15 eV. Its barrier is r²SCAN's highest saddle over the start, with no zero-point energy or correction for images. Where it has several, those within 0.1 eV of that one were tested too, and some lower ones, as where its prefactor is large. Its rate adds the waiting time over any of them that lengthens the wait by a quarter or more in some method. An untested one may still be the slowest. A rate is along that one way, and counts no time in any minimum but the start. A hop's end may fall further. A single hop may be undone, so these aren't the activation energies of diffusion. Climbing-image nudged elastic bands (NEBs) ran towards the likeliest neighbouring minima. A saddle was sought at each hump, and any that converged was relaxed down both sides, until saddles, or NEBs with no hump, joined the two ends, or a few rounds had run. The lowest hops found are given, with each sort of end in turn. Rates are from harmonic transition-state theory with quantum modes and no thermal expansion, times Skodje and Truhlar's tunnelling factor for a parabolic barrier. A prefactor is one saddle's rate divided by exp(−barrier/kT), so it includes the zero-point energy, which the barrier leaves out. Every method's rate has r²SCAN's prefactor, in which any other mode within 15 cm⁻¹ of zero counts as 15. The modes are the whole cell's, at the lower cutoff. Structures and charges are r²SCAN's. A metal counts as bonded to O and to H within 2.6 and 2.35 Å for Sn and 2.5 and 2.25 Å for Zn. A bond to O is broken or made if it passes that by 0.15 Å on both sides. Coordinates are in Å from the O, the vacant site, the H or the middle of two H.", "film's_making": "The film is modelled by 6 cubic and periodic cells of 152 atoms, with no surface and no hydrogen of their own. They're fully oxidised (Sn at +4, Zn at +2), so no cation dopes them, and they have no carriers. A learned potential cooled each from a melt, at 30 K/ps from 1,900 to 700 K, at no pressure. Its cations began mixed at random, and cells so small can't show whether they would separate. r²SCAN relaxed the cells to zero pressure, though a cube keeps a shear stress, mostly of 1 to 2 GPa, and aged them: it put a vacancy (neutral, and +2) or a proton at each O, or a hydride beside each metal atom, relaxed, undid that and relaxed again, and kept forms that were over 0.04 eV lower with no O–O or metal–metal bond. A wider search can still find lower ones. A sputtered or ALD film isn't made so, and its structure may differ.", "known_errors": "A random sample of defects was repeated, across some tens of amorphous oxides of In or Sn with various other cations. At the same structures, 55 r²SCAN barriers differed in VASP by 0.04 eV (root mean square; 5% of their mean). Against the RPA at the same structures, 227 barriers differed by 14% of their mean in r²SCAN, 8% in HSE06, 7% in DD-PBE0 and 18% in HISS (root mean squares). On average r²SCAN's were 7% lower, and HISS's 7% higher. The following tests are of the same methods in amorphous In–Ga–Zn oxides, and not in this film. At 34 sites r²SCAN's search was repeated with twice the effort and another seed. Of their 50 lowest barriers, 37 stayed within 0.05 eV. The rest moved by a median of 24%, and three several-fold, mostly as the defect began in another form. At the full cutoff and with opposite finite differences, 12 hops' r²SCAN prefactors moved by 0.08 of a decade (root mean square; 20%), but the harmonic approximation itself wasn't tested. Converged again in cells eight times as large, in r²SCAN at the lower cutoff, 61 barriers moved by 0.10 eV (root mean square; 12% of their mean), and most where the defect rearranges the film widely. Nine more had saddles whose filled level lay over r²SCAN's conduction edge or within 0.3 eV of it, and at least four of those ionised. Even with their electrons kept at the defect, the nine fell by 25% on average (17% in HSE06 at those structures), and two by over 75%. ", "lab_check": "Nothing that this method gives for defects in this film has been checked against measurements. Against six measured amorphous oxides with Sn or Mg, HSE06's gaps were on average 31% too narrow, and HISS's and DD-PBE0's 12 and 15% off (root mean squares). What follows is of the same method in oxides of In, Ga and Zn alone. We found no measured barrier or rate that is known to be this defect's, so these values are unchecked. Models of films' anneals and transistors' drift that were built on like calculations have missed their tests against measurements.", "cell": {"atoms": "Sn38 Zn19 O95", "side_Å": 12.41, "film's_density_g/cm³": 6.33}, "site": "cell 3, site 117 (Sn3), an O that was chosen at random, apart from its cell's others", "charges": [{"charge": "+2", "start": {"vacant_O_site_in_the_perfect_film,_which_isn't_the_chosen_one": {"its_metals_(and_how_many_O_each_has)": "Sn at 1.95 Å (6 O), Sn at 1.96 Å (6 O), Zn at 1.99 Å (5 O)", "Bader_charge_e": -1.31, "electron's_potential_energy_over_the_mean_at_O_eV": 0.57}}, "search": "19 relaxations at neighbouring places, 34 NEBs and 36 saddles", "hops": [{"hop": "the vacancy moves", "saddles_on_the_way": 3, "film's_change": {"furthest_move": "O by 2.05 Å", "move_over_0.5_Å": "7 O, 3 Sn and 3 Zn", "bonds_broken": "7 Sn–O and 6 Zn–O", "bonds_made": "4 Sn–O and 5 Zn–O"}, "saddle": {"its_unstable_mode_moves_most": "O", "moving_O's_metals": "Sn at 1.95 Å (5 O), Sn at 2.00 Å (5 O)", "atoms_within_3.5_Å_of_the_moving_O_xyz": "O 0.00 0.00 0.00; Sn -1.64 0.98 0.40; Sn 0.82 -0.74 -1.66; O 2.38 -0.73 -0.48; Zn 1.08 1.63 1.92; O -0.93 1.31 2.23; O -2.34 0.54 -1.53; O 1.18 -0.41 2.57; O -1.26 2.90 -0.08; Sn 0.05 -2.14 2.36; O -2.21 -2.22 -0.88; O 0.40 -2.73 -1.78; O -0.10 -0.14 -3.29; Sn 2.89 -0.91 1.43; O -1.77 -1.51 2.57", "imaginary_wavenumber_cm⁻¹": 80}, "end": {"metals_about_the_emptied_site": "Sn2Zn"}, "end_over_the_start_eV": {"r²SCAN": 0.5, "HSE06": 0.41, "DD-PBE0": 0.39, "HISS": 0.2}, "barrier_eV": {"r²SCAN": 0.83, "HSE06": 0.72, "DD-PBE0": 0.71, "HISS": 0.52, "HSE06, relaxed": 0.7}, "barrier's_range_across_methods": {"eV": 0.3, "percent_of_their_mean": 43}, "zero-point_change_eV": 0.04, "other_saddles_that_slow_it": [{"over_r²SCAN's_highest_eV": {"r²SCAN": -0.17, "HSE06": -0.2, "DD-PBE0": -0.2, "HISS": -0.22}, "imaginary_wavenumber_cm⁻¹": 84, "zero-point_change_eV": 0.06, "prefactor_THz": {"100 °C": 0.27, "250 °C": 0.38, "400 °C": 0.45}}], "rates": {"100 °C": {"prefactor_THz": 1.5, "log10_of_the_rate_per_second": {"r²SCAN": 1.0, "HSE06": 2.4, "DD-PBE0": 2.6, "HISS": 5.1, "HSE06, relaxed": 2.7}, "range_in_decades": 4.1}, "250 °C": {"prefactor_THz": 2.0, "log10_of_the_rate_per_second": {"r²SCAN": 4.3, "HSE06": 5.3, "DD-PBE0": 5.4, "HISS": 7.2, "HSE06, relaxed": 5.5}, "range_in_decades": 2.9}, "400 °C": {"prefactor_THz": 2.2, "log10_of_the_rate_per_second": {"r²SCAN": 6.1, "HSE06": 6.9, "DD-PBE0": 7.0, "HISS": 8.4, "HSE06, relaxed": 7.0}, "range_in_decades": 2.3}}, "notes": ["At the end, relaxing in HSE06 led to another structure, with a move of 0.8 Å, so that has no value.", "Its rates count the other saddle given too, while the barrier and the prefactor beside them are those of r²SCAN's highest alone. A height over it is from single points at both saddles, as the search left them, with spin tested only at a narrow gap. Relaxed HSE06 takes HSE06's."]}, {"hop": "the vacancy moves", "saddles_on_the_way": 1, "film's_change": {"furthest_move": "O by 1.74 Å", "move_over_0.5_Å": "8 O, 5 Sn and 4 Zn", "bonds_broken": "8 Sn–O and 4 Zn–O", "bonds_made": "7 Sn–O and 6 Zn–O"}, "saddle": {"its_unstable_mode_moves_most": "O", "moving_O's_metals": "Sn at 2.08 Å (6 O), Sn at 2.11 Å (6 O)", "atoms_within_3.5_Å_of_the_moving_O_xyz": "O 0.00 0.00 0.00; Sn 0.26 -2.02 -0.45; Sn 1.60 0.82 -1.11; O 1.71 -1.18 -1.54; O 2.47 0.38 0.68; Sn 1.22 -0.17 2.34; O 0.91 -2.05 1.54; O -1.12 2.19 -1.17; Sn -0.27 2.93 0.56; O 1.58 2.73 -0.31; O -0.49 0.53 3.11; O -1.39 -2.92 0.23; O -2.14 2.31 1.16; Sn -2.94 1.58 -0.50; O 1.01 1.58 -2.88", "imaginary_wavenumber_cm⁻¹": 72}, "end": {"metals_about_the_emptied_site": "Sn2"}, "end_over_the_start_eV": {"r²SCAN": -0.06, "HSE06": -0.01, "DD-PBE0": -0.03, "HISS": -0.07, "HSE06, relaxed": -0.02}, "barrier_eV": {"r²SCAN": 0.98, "HSE06": 0.92, "DD-PBE0": 0.91, "HISS": 0.79, "HSE06, relaxed": 0.91}, "barrier's_range_across_methods": {"eV": 0.2, "percent_of_their_mean": 22}, "zero-point_change_eV": 0.06, "rates": {"100 °C": {"prefactor_THz": 0.097, "log10_of_the_rate_per_second": {"r²SCAN": -2.3, "HSE06": -1.5, "DD-PBE0": -1.2, "HISS": 0.4, "HSE06, relaxed": -1.3}, "range_in_decades": 2.6}, "250 °C": {"prefactor_THz": 0.13, "log10_of_the_rate_per_second": {"r²SCAN": 1.7, "HSE06": 2.2, "DD-PBE0": 2.4, "HISS": 3.5, "HSE06, relaxed": 2.4}, "range_in_decades": 1.9}, "400 °C": {"prefactor_THz": 0.14, "log10_of_the_rate_per_second": {"r²SCAN": 3.8, "HSE06": 4.3, "DD-PBE0": 4.4, "HISS": 5.3, "HSE06, relaxed": 4.4}, "range_in_decades": 1.5}}}, {"hop": "the vacancy moves", "saddles_on_the_way": 2, "film's_change": {"furthest_move": "O by 1.91 Å", "move_over_0.5_Å": "6 O, 3 Sn and 4 Zn", "bonds_broken": "6 Sn–O and 4 Zn–O", "bonds_made": "4 Sn–O and 3 Zn–O"}, "saddle": {"its_unstable_mode_moves_most": "O", "moving_O's_metals": "Zn at 1.85 Å (4 O), Sn at 1.87 Å (5 O)", "atoms_within_3.5_Å_of_the_moving_O_xyz": "O 0.00 0.00 0.00; Zn 0.37 -0.78 -1.63; Sn -0.89 0.04 1.64; O 1.27 0.88 -2.26; O -0.69 2.06 1.80; O -1.35 -0.38 -2.64; O 0.48 -0.65 2.91; O -0.46 -2.61 -1.60; O 2.38 1.57 1.37; Sn 2.44 -0.31 2.14; O -1.73 -1.93 2.04; Sn -2.99 0.17 -1.48", "imaginary_wavenumber_cm⁻¹": 157}, "end": {"metals_about_the_emptied_site": "Sn2Zn"}, "end_over_the_start_eV": {"r²SCAN": -0.01, "HSE06": -0.03, "DD-PBE0": -0.05, "HISS": -0.2, "HSE06, relaxed": -0.04}, "barrier_eV": {"r²SCAN": 1.1, "HSE06": 1.08, "DD-PBE0": 1.07, "HISS": 0.96, "HSE06, relaxed": 1.07}, "barrier's_range_across_methods": {"eV": 0.14, "percent_of_their_mean": 13}, "zero-point_change_eV": 0.03, "rates": {"100 °C": {"prefactor_THz": 0.7, "log10_of_the_rate_per_second": {"r²SCAN": -3.0, "HSE06": -2.8, "DD-PBE0": -2.7, "HISS": -1.1, "HSE06, relaxed": -2.6}, "range_in_decades": 1.9}, "250 °C": {"prefactor_THz": 0.88, "log10_of_the_rate_per_second": {"r²SCAN": 1.4, "HSE06": 1.5, "DD-PBE0": 1.6, "HISS": 2.7, "HSE06, relaxed": 1.6}, "range_in_decades": 1.3}, "400 °C": {"prefactor_THz": 0.98, "log10_of_the_rate_per_second": {"r²SCAN": 3.8, "HSE06": 3.9, "DD-PBE0": 3.9, "HISS": 4.8, "HSE06, relaxed": 4.0}, "range_in_decades": 1.0}}}]}, {"charge": "0", "start": {"vacant_O_site_in_the_perfect_film": {"its_metals_(and_how_many_O_each_has)": "Sn at 2.06 Å (6 O), Sn at 2.11 Å (6 O), Sn at 2.16 Å (6 O)", "Bader_charge_e": -1.32, "electron's_potential_energy_over_the_mean_at_O_eV": 0.16}, "trapped_electrons": {"of_the_highest_filled_level": "Sn with 5 O has 17% (and gains 0.59 e), Sn with 5 O has 14% (and gains 0.59 e)", "closest_of_those_metals": "Sn–Sn at 2.99 Å, against 3.85 in the perfect film"}}, "search": "13 relaxations at neighbouring places, 18 NEBs and 16 saddles", "ionising": "It can give electrons to the conduction band. In r²SCAN the lowest such way found has its top 0.24 eV over the start. That is only an upper bound, and has no rate, since the band lies well over its true edge at this k-point.", "hops": "None with a converged saddle and its electrons trapped all the way was found within about 3.5 eV, which doesn't show that there is none.", "notes": ["The search went on past any minimum in which its electrons stayed on the same two metals, or in the same lone pair of a Sn, Sb or Ge, and counted that as its own site."]}], "note_on_the_runs": "A run of rough relaxations has up to four, with the time of all and the steps of the longest.", "run_times": ["rough r²SCAN relaxations of a search, in our DFT code, 10 runs (151 atoms): 75 to 745 s each on 4 vCPUs (AMD EPYC, Intel Xeon).", "rough r²SCAN bands, with their saddles and descents, in our DFT code, 52 runs (151 atoms): 179 to 4,067 s each on 4 vCPUs (AMD EPYC, Intel Xeon).", "r²SCAN saddle search and single point, in our DFT code, 4 runs (151 atoms): 207 to 429 s each on 8 vCPUs (AMD EPYC, AMD EPYC 9755).", "single points in HSE06, DD-PBE0, HISS, with the search for lower states, in our DFT code, 6 runs (151 atoms): 926 to 4,057 s each on 16 vCPUs (AMD EPYC 9755, Intel Xeon).", "HSE06 saddle search and single point, in our DFT code, 3 runs (151 atoms): 652 to 1,200 s each on 16 vCPUs (AMD EPYC, Intel Xeon Platinum 8488C).", "r²SCAN relaxation and single point, in our DFT code, 3 runs (151 atoms): 139 to 256 s each on 8 vCPUs (AMD EPYC, AMD EPYC 9755).", "HSE06 relaxation and single point, in our DFT code, 3 runs (151 atoms): 461 to 1,071 s each on 16 vCPUs (Intel Xeon, Intel Xeon Platinum 8259CL).", "the whole cell's rough r²SCAN force constants, by finite differences, in our DFT code, 4 runs (151 atoms): 2,586 to 6,159 s each on 16 vCPUs (AMD EPYC, Intel Xeon, Intel Xeon 6975P-C).", "the whole cell's rough r²SCAN force constants, by finite differences, in our DFT code, 2 runs (151 atoms): 128 to 129 s each on one H100.", "single points in r²SCAN, HSE06, DD-PBE0, HISS, with the search for lower states, in our DFT code, 3 runs (151 atoms): 38 to 44 s each on one H100."]}